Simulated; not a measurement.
{"material": "P-3m1 TiTe₂(0001) on P2₁/c Bi₂O₃(11-1)", "family": "metals on semiconductors and insulators", "design": {"substrate": "Bi2O3", "film": "TiTe2", "fit": 1}, "method": "One abrupt interface between two stoichiometric slabs in vacuum, at 0 K, with the film strained to the substrate. Indices are on the axes of each space group's standard setting. Each crystal was relaxed beforehand in r²SCAN+rVV10 in VASP. The learned potential PET-MAD ranked its faces and endings, and with D3 chose the arrangement, and but for magnetic metals and some other magnets set the film's thinning and inner displacements and each slab's far face, which DFT holds as they are. r²SCAN+rVV10 in our DFT code (PAW, 480 eV, dipole correction) relaxed up to 6 Å on each side of the interface, and the same atoms of each slab alone, for up to three pairs of endings. The values are those of the pair with the highest work of separation less the cost of its two cuts, which is the potential's less what the bare slabs gain in DFT. Band edges are those of the unstrained bulk crystals in HSE06, plus any spin–orbit shift, lined up by the atoms' potentials in each slab's middle, and followed to the interface along any field there. The spin–orbit shifts of Bi₂O₃ are HSE06's own, on that build. They're how far the whole zone's edges move, against the mean potential, when the coupling is turned on.", "check_against_measurements": {"summary": "The barriers were compared with published measurements on 249 pairs, whatever face was measured and with a pair's two barriers related by its measured gap, and were 0.45 eV off for electrons and 0.53 for holes (root mean square), with the largest misses on wide gaps. Their differences between two substrates under one metal beat predicting none, though for electrons only narrowly without the gaps of over 5 eV, but those between two metals on one substrate didn't: they were 0.44 eV off against 0.38, though 70% of those measured at 0.2 eV or more had the right sign. The works were compared with those of 62 pairs, mostly from liquid drops on ceramics or glass and then raised by 28% (the median by which the solid metals' calculated surface energies exceed their liquids' measured surface tensions), and were 0.76 J/m² too high on average, most of all on nitrides, SiC and diamond, and their differences were worse than predicting none (1.04 against 0.54 J/m²). The dipole is unchecked. Where two metals' barriers were calculated to differ by 0.65 eV or more, the measured difference was typically a third of that, so a ranking of metals is the calculation's, and may not hold in real contacts. The 25 electron barriers that were calculated at 0.6 eV or less, with 1.5 eV or more for holes, were 0.5 eV too low on average. About a fifth of the library was added after this comparison: most of its magnets, ordered alloys and semimetals, every crystal of over 24 atoms, and those with Pr, Nd or a noble gas. Eleven electron barriers with those metals, seven of them Cr's, were then 0.77 eV off, or 0.43 without Cr on BN, which was 2.2 eV too low. Three more were stopped unfinished.", "properties": {"electron barrier": {"bar": "missed, with an error in a change of substrate of 0.63 eV, against a bar of 0.40 and 1.31 for predicting no change", "least_change_taken_as_resolved": "0.65 eV"}, "hole barrier": {"bar": "missed, with an error in a change of substrate of 0.80 eV, against a bar of 0.40 and 1.71 for predicting no change", "least_change_taken_as_resolved": "0.8 eV"}}, "failed": {"a barrier's change between two metals on one substrate": "an error of 0.44 eV, against a bar of 0.40 and 0.38 for predicting no change", "work of separation": "an error in a change of 1.04 J/m², against a bar of 0.45 and 0.54 for predicting no change"}}, "known_limit": "Against measurements of liquid metals on crystals with a gap, this method's works of separation did worse than predicting no change. They are those of ideal, clean faces, and can be many times the measured ones, above all on diamond, SiC and nitrides.", "warnings": ["Nothing tests how far the two crystals would react in time, or whether this interface could be grown. Other faces, endings or oxygen contents can give very different values."], "caution": "Some of these results are doubtful; see the notes after them.", "substrate": {"formula": "Bi2O3", "space_group": "P2_1/c", "lattice_lengths_A": [5.869, 8.058, 7.445], "face": "(11-1)", "cells_in_the_ending": 1, "outer_planes_before_relaxing": "Bi₂O, BiO₃ at 0.6 Å, O at 0.9 Å, BiO at 1.4 Å", "on_the_relaxed_bare_face": "each element's outermost atom lies at a depth of 0.0 Å for O and 0.1 Å for Bi", "hse06_gap_eV": 2.94, "r2scan_rvv10_gap_without_spin_orbit_coupling_eV": 2.6, "spin_orbit_coupling_included": true, "bare_ionisation_energy_eV": 5.7, "bare_electron_affinity_eV": 2.76}, "film": {"formula": "TiTe2", "space_group": "P-3m1", "lattice_lengths_A": [3.782, 3.782, 6.66], "face": "(0001)", "cells_in_the_ending": 1, "outer_planes_before_relaxing": "Te, Ti at 1.7 Å", "on_the_relaxed_bare_face": "each element's outermost atom lies at a depth of 0.0 Å for Te and 1.7 Å for Ti", "note": "The lattice lengths are the unstrained crystal's, and the bare levels the strained film's.", "bare_work_function_eV": 4.96}, "fit": "6 cells of TiTe₂(0001) on 1 of Bi₂O₃(11-1), with [11-20] along [101], in 72.6 Å² and 136 atoms; the film is strained by +1.3% and −3.6% in the plane and +1.6% along its normal", "values": {"electron_barrier_eV": 2.07, "hole_barrier_eV": 0.87, "work_of_separation_J_per_m2": 0.33, "shortest_distance_across_A": 3.37, "interface_dipole_eV": 0.14}, "standard_errors": {}, "definitions": {"electron_barrier_eV": "The substrate's conduction edge less the Fermi level.", "hole_barrier_eV": "The Fermi level less the substrate's valence edge.", "work_of_separation_J_per_m2": "The energy to part the interface into two relaxed slabs, with the film still strained.", "shortest_distance_across_A": "The shortest distance between an atom of the substrate and one of the film.", "interface_dipole_eV": "How far joining raises the film's levels against the substrate's, from where a common vacuum level puts them."}, "search": ["the learned potential PET-MAD, with D3's dispersion, relaxed 32 placings, and has a work of separation of 0.36 J/m² for this one", "Bi₂O₃ ends, before relaxing and in one cell of its face, in Bi₂O, BiO₃ at 0.6 Å, O at 0.9 Å, BiO at 1.4 Å", "TiTe₂ ends, before relaxing and in one cell of its face, in Te, Ti at 1.7 Å"], "other_endings": [], "bonding": "shortest distance across 3.37 Å (Te–O, the film's atom first); contacts within 1.17 times their covalent radii and 0.7 Å of both atoms' shortest: none", "structure": {"cell_A": [[7.495, 0.0, 0.0], [2.348, 9.688, 0.0], [0.0, 0.0, 48.0]], "symbols": "O Bi Bi O O Bi O O O Bi Bi O O O Bi O O Bi Bi O O Bi Bi O O Bi O O O Bi Bi O O O Bi O O Bi Bi O O Bi Bi O O Bi O O O Bi Bi O O O Bi O O Bi Bi O O Bi Bi O O Bi O O O Bi Bi O O O Bi O O Bi Bi O O Bi Bi O O Bi O O O Bi Bi O O O Bi O O Bi Bi O Te Ti Te Te Ti Te Te Ti Te Te Ti Te Te Ti Te Te Ti Te Te Ti Te Te Ti Te Te Ti Te Te Ti Te Te Ti Te Te Ti Te", "substrate_atoms": 100, "positions_from_the_learned_potential_A": [[6.53, 2.75, 7.12], [0.9, 1.67, 7.19], [5.16, 0.44, 7.27], [4.87, 5.38, 7.45], [7.0, 8.15, 7.83], [2.73, 4.81, 7.8], [9.75, 9.61, 7.71], [3.08, 1.12, 7.89], [8.0, 5.16, 8.49], [4.79, 7.59, 8.34], [6.09, 4.13, 8.66], [2.82, 6.53, 8.94], [5.37, 1.02, 9.33], [0.92, 1.92, 9.36], [8.02, 7.04, 9.54], [3.4, 3.73, 9.51], [5.86, 6.51, 9.84], [3.16, 1.48, 9.96], [7.3, 0.21, 10.16], [4.52, 9.04, 10.22], [8.63, 5.82, 11.49], [3.37, 4.88, 11.52], [7.57, 3.62, 11.68], [7.24, 8.4, 11.83], [7.09, 1.45, 12.02], [5.03, 7.83, 12.07], [2.32, 3.14, 12.11], [5.35, 4.07, 12.34], [2.78, 8.27, 12.76], [4.73, 0.96, 12.91], [8.36, 7.2, 13.18], [5.17, 9.57, 13.33], [7.74, 4.09, 13.75], [3.28, 5.01, 13.98], [0.57, 0.33, 14.02], [6.0, 6.71, 14.07], [8.2, 9.43, 14.27], [5.49, 4.56, 14.43], [2.16, 3.3, 14.59], [4.52, 2.28, 14.69], [3.43, 8.86, 15.87], [5.79, 7.85, 15.98], [2.45, 6.58, 16.13], [7.24, 1.71, 16.29], [1.94, 4.43, 16.49], [5.03, 1.13, 16.54], [4.67, 6.13, 16.58], [7.7, 7.05, 16.81], [2.78, 1.57, 17.24], [7.08, 3.95, 17.39], [0.87, 0.5, 17.65], [5.17, 2.87, 17.8], [2.6, 7.08, 18.23], [5.63, 8.0, 18.46], [2.92, 3.32, 18.49], [6.0, 0.01, 18.54], [0.71, 2.73, 18.74], [7.84, 7.55, 18.91], [4.5, 6.28, 19.06], [6.86, 5.27, 19.17], [3.43, 2.16, 20.34], [5.79, 1.15, 20.45], [4.8, 9.57, 20.61], [2.09, 4.7, 20.77], [4.29, 7.42, 20.97], [7.38, 4.11, 21.02], [7.01, 9.12, 21.05], [0.2, 0.35, 21.28], [5.12, 4.56, 21.71], [1.93, 6.93, 21.86], [3.22, 3.48, 22.12], [7.52, 5.86, 22.27], [2.6, 0.37, 22.7], [5.63, 1.3, 22.93], [5.27, 6.3, 22.97], [0.83, 3.0, 22.99], [3.06, 5.73, 23.2], [0.38, 0.84, 23.36], [6.93, 9.25, 23.53], [9.16, 8.31, 23.54], [5.76, 5.11, 24.82], [8.16, 4.25, 24.88], [4.81, 2.95, 25.04], [4.44, 7.62, 25.21], [4.55, 0.7, 25.53], [2.29, 7.1, 25.52], [7.04, 2.52, 25.62], [2.58, 3.41, 25.65], [7.46, 7.6, 26.1], [1.86, 0.29, 26.37], [5.51, 6.52, 26.71], [2.3, 8.97, 26.59], [4.88, 3.32, 27.11], [8.05, 4.53, 27.25], [7.55, 9.32, 27.26], [3.31, 5.98, 27.2], [5.4, 8.75, 27.62], [2.8, 3.98, 27.72], [7.05, 2.79, 27.83], [1.45, 1.7, 27.89], [2.78, 2.76, 40.88], [4.63, 1.67, 39.14], [4.76, 3.84, 37.42], [2.88, 2.77, 34.23], [4.7, 1.65, 32.51], [4.86, 3.84, 30.79], [4.81, 5.99, 40.88], [6.66, 4.9, 39.14], [6.79, 7.07, 37.42], [4.9, 6.01, 34.23], [6.73, 4.93, 32.53], [6.87, 7.05, 30.73], [6.84, 9.22, 40.88], [8.69, 8.13, 39.14], [6.47, 0.61, 37.42], [6.94, 9.19, 34.22], [8.78, 8.11, 32.48], [6.58, 0.59, 30.8], [6.53, 2.76, 40.88], [0.88, 1.67, 39.14], [1.01, 3.84, 37.42], [6.62, 2.75, 34.23], [1.0, 1.64, 32.53], [1.08, 3.83, 30.84], [8.56, 5.99, 40.88], [2.91, 4.9, 39.14], [3.04, 7.07, 37.42], [8.65, 5.99, 34.23], [3.01, 4.93, 32.5], [3.13, 7.06, 30.74], [3.1, 9.22, 40.88], [4.94, 8.13, 39.14], [2.72, 0.61, 37.42], [3.19, 9.19, 34.22], [5.04, 8.15, 32.46], [2.81, 0.61, 30.76]], "relaxed_positions_A": [[6.53, 2.75, 7.12], [0.9, 1.67, 7.19], [5.16, 0.44, 7.27], [4.87, 5.38, 7.45], [7.0, 8.15, 7.83], [2.73, 4.81, 7.8], [9.75, 9.61, 7.71], [3.08, 1.12, 7.89], [8.0, 5.16, 8.49], [4.79, 7.59, 8.34], [6.09, 4.13, 8.66], [2.82, 6.53, 8.94], [5.37, 1.02, 9.33], [0.92, 1.92, 9.36], [8.02, 7.04, 9.54], [3.4, 3.73, 9.51], [5.86, 6.51, 9.84], [3.16, 1.48, 9.96], [7.3, 0.21, 10.16], [4.52, 9.04, 10.22], [8.63, 5.82, 11.49], [3.37, 4.88, 11.52], [7.57, 3.62, 11.68], [7.24, 8.4, 11.83], [7.09, 1.45, 12.02], [5.03, 7.83, 12.07], [2.32, 3.14, 12.11], [5.35, 4.07, 12.34], [2.78, 8.27, 12.76], [4.73, 0.96, 12.91], [8.36, 7.2, 13.18], [5.17, 9.57, 13.33], [7.74, 4.09, 13.75], [3.28, 5.01, 13.98], [0.57, 0.33, 14.02], [6.0, 6.71, 14.07], [8.2, 9.43, 14.27], [5.49, 4.56, 14.43], [2.16, 3.3, 14.59], [4.52, 2.28, 14.69], [3.43, 8.86, 15.87], [5.79, 7.85, 15.98], [2.45, 6.58, 16.13], [7.24, 1.71, 16.29], [1.94, 4.43, 16.49], [5.03, 1.13, 16.54], [4.67, 6.13, 16.58], [7.7, 7.05, 16.81], [2.78, 1.57, 17.24], [7.08, 3.95, 17.39], [0.87, 0.5, 17.65], [5.17, 2.87, 17.8], [2.6, 7.08, 18.23], [5.63, 8.0, 18.46], [2.92, 3.32, 18.49], [6.0, 0.01, 18.54], [0.71, 2.73, 18.74], [7.84, 7.55, 18.91], [4.5, 6.28, 19.06], [6.86, 5.27, 19.17], [3.43, 2.16, 20.34], [5.79, 1.15, 20.45], [4.8, 9.57, 20.61], [2.09, 4.7, 20.77], [4.29, 7.42, 20.97], [7.38, 4.11, 21.02], [7.01, 9.12, 21.05], [0.2, 0.35, 21.28], [5.12, 4.56, 21.71], [1.93, 6.93, 21.86], [3.22, 3.48, 22.12], [7.52, 5.86, 22.27], [2.6, 0.37, 22.7], [5.63, 1.3, 22.93], [5.27, 6.3, 22.97], [0.82, 2.99, 23.01], [3.06, 5.72, 23.21], [0.37, 0.83, 23.36], [6.92, 9.24, 23.51], [9.18, 8.29, 23.56], [5.77, 5.13, 24.84], [8.18, 4.25, 24.85], [4.83, 2.96, 25.03], [4.43, 7.64, 25.23], [4.55, 0.72, 25.51], [2.29, 7.1, 25.51], [7.05, 2.53, 25.63], [2.57, 3.4, 25.65], [7.44, 7.62, 26.09], [1.85, 0.31, 26.36], [5.52, 6.52, 26.7], [2.3, 8.97, 26.59], [4.87, 3.3, 27.1], [8.06, 4.54, 27.25], [7.54, 9.34, 27.23], [3.32, 5.97, 27.21], [5.41, 8.78, 27.61], [2.8, 3.98, 27.72], [7.05, 2.82, 27.82], [1.41, 1.7, 27.9], [2.74, 2.74, 40.99], [4.59, 1.66, 39.26], [4.71, 3.82, 37.54], [2.88, 2.77, 34.25], [4.7, 1.69, 32.52], [4.87, 3.87, 30.82], [4.77, 5.97, 40.99], [6.62, 4.89, 39.26], [6.75, 7.05, 37.54], [4.9, 6.02, 34.26], [6.75, 4.93, 32.57], [6.88, 7.08, 30.77], [6.8, 9.2, 40.99], [8.65, 8.12, 39.26], [6.43, 0.59, 37.54], [6.94, 9.21, 34.24], [8.78, 8.15, 32.52], [6.58, 0.61, 30.82], [6.49, 2.74, 40.99], [0.84, 1.66, 39.26], [0.97, 3.82, 37.54], [6.62, 2.76, 34.25], [1.0, 1.66, 32.54], [1.1, 3.86, 30.87], [8.52, 5.97, 40.99], [2.87, 4.89, 39.26], [3.0, 7.05, 37.54], [8.66, 6.0, 34.26], [3.01, 4.96, 32.54], [3.14, 7.08, 30.77], [3.06, 9.2, 40.99], [4.9, 8.12, 39.26], [2.68, 0.59, 37.54], [3.19, 9.21, 34.24], [5.04, 8.16, 32.49], [2.82, 0.64, 30.77]], "largest_force_eV_per_A": 0.061}, "notes_on_the_results": {"warnings": ["The comparison with measurements had no search of the whole zone, and took every spin–orbit shift from r²SCAN, so it doesn't test how the edges of Bi₂O₃ are found here."]}, "run_times": ["structure search with the learned potential PET-MAD and D3 (136 atoms): 333 s on 16 vCPUs (AMD EPYC).", "r²SCAN+rVV10 potentials and edges of a bulk crystal in our DFT code (20 atoms): 8 s on 16 vCPUs (AMD EPYC).", "HSE06 band edges of a bulk crystal in our DFT code (20 atoms): 19 s on 60 vCPUs (Intel Xeon).", "r²SCAN+rVV10 relaxation of a slab in our DFT code, 3 runs (36 to 136 atoms): 53 to 289 s each on 16 vCPUs (Intel Xeon).", "r²SCAN+rVV10 single point of a slab in our DFT code (136 atoms): 181 s on 60 vCPUs (AMD EPYC).", "r²SCAN+rVV10 single point of a slab in our DFT code, 2 runs (36 to 100 atoms): 56 to 313 s each on 16 vCPUs (Intel Xeon).", "HSE06 band edges of Bi₂O₃, at listed points and over the zone, in our DFT code (20 atoms): 18 s on 16 vCPUs (AMD EPYC).", "HSE06 band edges of Bi₂O₃ over the zone, without and with spin–orbit coupling, each started from r²SCAN, in our DFT code (20 atoms): 169 s on 16 vCPUs (Intel Xeon)."]}